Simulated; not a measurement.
{"series": "Ordered monolayers: R = dodecyl; bare monoclinic HfO₂(-111); 4.58 molecules per nm²", "what_changes": "the head", "about": "These values are gathered from the members' own records, and the series may have further members that aren't given here. A pair of members is compared in the methods that have both. The methods disagree on it if two put it in opposite orders, each by more than any stated margin, and it's otherwise too close to tell if one is within that margin. Signs are counted likewise. A percentage is null where the mean size is within the margin. Agreement between methods doesn't show that they're right.", "quantities": [{"quantity": "the energy of the equation, per molecule, in eV", "methods_and_checks": ["Plane-wave PAW DFT in VASP 6.6.1, at 0 K with no vibrations. rev-vdW-DF2 relaxed the structures, and r²SCAN+rVV10, optB88-vdW and BEEF-vdW are single points on those. These calculations missed our marks against measured monolayers, as their changes of work function are off by 69 to 87%, mostly too negative, and their energies are unchecked. A second, harder search of 55 random layers found a packing over 0.1 eV lower for 3 of them, by up to 0.3 eV (16%). It moved their changes of work function, which depend strongly on the packing, by about 0.14 eV (12%) on average, and by up to 1.6 eV."], "members": [{"member": "R–COOH → RCOO* + H*", "rev-vdW-DF2": -2.96, "r²SCAN+rVV10": -3.22, "optB88-vdW": -3.49, "BEEF-vdW": -2.21}, {"member": "R–NH₂ → RNH₂*", "rev-vdW-DF2": -1.92, "r²SCAN+rVV10": -2.09, "optB88-vdW": -2.4, "BEEF-vdW": -1.2}, {"member": "R–OH → RO* + H*", "note": "Protons moved as it relaxed. In each cell the molecules have given 1 to the face, where by the equation they give 2. The values are of the relaxed structure.", "rev-vdW-DF2": -2.29, "r²SCAN+rVV10": -2.49, "optB88-vdW": -2.76, "BEEF-vdW": -1.56}, {"member": "R–PO(OH)₂ → RPO₃H* + H*", "note": "A proton has passed between the cell's heads, which hold 0 and 2 acidic H, so the equation gives only their average form.", "rev-vdW-DF2": -3.51, "r²SCAN+rVV10": -3.83, "optB88-vdW": -4.05, "BEEF-vdW": -2.58}, {"member": "R–SH → RS* + H*", "note": "Protons moved as it relaxed. In each cell the molecules have given 1 to the face, where by the equation they give 2. The values are of the relaxed structure.", "rev-vdW-DF2": -2.07, "r²SCAN+rVV10": -2.25, "optB88-vdW": -2.53, "BEEF-vdW": -1.28}, {"member": "R–SO₃H → RSO₃* + H*", "rev-vdW-DF2": -3.19, "r²SCAN+rVV10": -3.52, "optB88-vdW": -3.73, "BEEF-vdW": -2.39}], "agreement": {"margin": 0.1, "all methods": {"on_each_member's_sign": {"agree": 6, "disagree": 0}, "on_each_pair's_order": {"agree": 14, "disagree": 0, "too_close_to_tell": 1}}, "r²SCAN+rVV10 against rev-vdW-DF2": {"on_each_member's_sign": {"agree": 6, "disagree": 0}, "on_each_pair's_order": {"agree": 15, "disagree": 0}, "mean_difference": -0.243, "mean_absolute_difference_as_percent_of_the_mean_size": 9.2, "mean_absolute_difference_in_changes_between_members_as_percent_of_their_mean_size": 10.7}, "optB88-vdW against rev-vdW-DF2": {"on_each_member's_sign": {"agree": 6, "disagree": 0}, "on_each_pair's_order": {"agree": 15, "disagree": 0}, "mean_difference": -0.503, "mean_absolute_difference_as_percent_of_the_mean_size": 18.9, "mean_absolute_difference_in_changes_between_members_as_percent_of_their_mean_size": 5.5}, "BEEF-vdW against rev-vdW-DF2": {"on_each_member's_sign": {"agree": 6, "disagree": 0}, "on_each_pair's_order": {"agree": 14, "disagree": 0, "too_close_to_tell": 1}, "mean_difference": 0.787, "mean_absolute_difference_as_percent_of_the_mean_size": 29.6, "mean_absolute_difference_in_changes_between_members_as_percent_of_their_mean_size": 10.9}}}, {"quantity": "the change of work function, in eV", "methods_and_checks": ["Plane-wave PAW DFT in VASP 6.6.1, at 0 K with no vibrations. rev-vdW-DF2 relaxed the structures, and r²SCAN+rVV10, optB88-vdW and BEEF-vdW are single points on those. These calculations missed our marks against measured monolayers, as their changes of work function are off by 69 to 87%, mostly too negative, and their energies are unchecked. A second, harder search of 55 random layers found a packing over 0.1 eV lower for 3 of them, by up to 0.3 eV (16%). It moved their changes of work function, which depend strongly on the packing, by about 0.14 eV (12%) on average, and by up to 1.6 eV."], "members": [{"member": "R–COOH → RCOO* + H*", "rev-vdW-DF2": -1.53, "r²SCAN+rVV10": -1.52, "optB88-vdW": -1.52, "BEEF-vdW": -1.41}, {"member": "R–NH₂ → RNH₂*", "rev-vdW-DF2": -2.72, "r²SCAN+rVV10": -2.73, "optB88-vdW": -2.73, "BEEF-vdW": -2.7}, {"member": "R–OH → RO* + H*", "note": "Protons moved as it relaxed. In each cell the molecules have given 1 to the face, where by the equation they give 2. The values are of the relaxed structure.", "rev-vdW-DF2": -1.66, "r²SCAN+rVV10": -1.63, "optB88-vdW": -1.66, "BEEF-vdW": -1.59}, {"member": "R–PO(OH)₂ → RPO₃H* + H*", "note": "A proton has passed between the cell's heads, which hold 0 and 2 acidic H, so the equation gives only their average form.", "rev-vdW-DF2": -1.31, "r²SCAN+rVV10": -1.26, "optB88-vdW": -1.31, "BEEF-vdW": -1.2}, {"member": "R–SH → RS* + H*", "note": "Protons moved as it relaxed. In each cell the molecules have given 1 to the face, where by the equation they give 2. The values are of the relaxed structure.", "rev-vdW-DF2": -0.71, "r²SCAN+rVV10": -0.67, "optB88-vdW": -0.71, "BEEF-vdW": -0.65}, {"member": "R–SO₃H → RSO₃* + H*", "rev-vdW-DF2": -0.72, "r²SCAN+rVV10": -0.64, "optB88-vdW": -0.71, "BEEF-vdW": -0.58}], "agreement": {"margin": 0.3, "all methods": {"on_each_member's_sign": {"agree": 6, "disagree": 0}, "on_each_pair's_order": {"agree": 12, "disagree": 0, "too_close_to_tell": 3}}, "r²SCAN+rVV10 against rev-vdW-DF2": {"on_each_member's_sign": {"agree": 6, "disagree": 0}, "on_each_pair's_order": {"agree": 12, "disagree": 0, "too_close_to_tell": 3}, "mean_difference": 0.0333, "mean_absolute_difference_as_percent_of_the_mean_size": 2.5, "mean_absolute_difference_in_changes_between_members_as_percent_of_their_mean_size": 4.4}, "optB88-vdW against rev-vdW-DF2": {"on_each_member's_sign": {"agree": 6, "disagree": 0}, "on_each_pair's_order": {"agree": 12, "disagree": 0, "too_close_to_tell": 3}, "mean_difference": 0.00167, "mean_absolute_difference_as_percent_of_the_mean_size": 0.3, "mean_absolute_difference_in_changes_between_members_as_percent_of_their_mean_size": 1.0}, "BEEF-vdW against rev-vdW-DF2": {"on_each_member's_sign": {"agree": 6, "disagree": 0}, "on_each_pair's_order": {"agree": 12, "disagree": 0, "too_close_to_tell": 3}, "mean_difference": 0.0867, "mean_absolute_difference_as_percent_of_the_mean_size": 6.0, "mean_absolute_difference_in_changes_between_members_as_percent_of_their_mean_size": 6.3}}}]}